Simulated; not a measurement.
{"series": "Adsorption of the compounds MMe3 on GaN(0001), with three F for every four top Ga atoms", "what_changes": "the central atom M", "about": "These values are gathered from the members' own records, and the series may have further members that aren't given here. A pair of members is compared in the methods that have both. The methods disagree on it if two put it in opposite orders, each by more than any stated margin, and it's otherwise too close to tell if one is within that margin. Signs are counted likewise. A percentage is null where the mean size is within the margin. Agreement between methods doesn't show that they're right.", "quantities": [{"quantity": "adsorption energy, in eV", "methods_and_checks": ["Plane-wave PAW DFT, with one adsorbate in a periodic slab's cell. A learned potential proposed the poses, r²SCAN+rVV10 relaxed the best, and the other functionals took its lowest structure, which they relaxed again on metals and left as it was elsewhere, so another form may be lower in them. Each value is for the lowest structure found in which the adsorbate stays whole, counted from the clean slab and the free adsorbate, and is negative for binding. A member that reacted in every start, or in effect in its lowest structure, is missing. Reactions weren't searched for and no barrier was calculated, so a member with no remark on a lower product may be only metastable too. Members can also differ in their cell, as each one's coverage shows, and unlike surfaces in their slab's thickness and in how fully they're ended."], "members": [{"member": "AlMe3", "note": "1.0 per nm²; Al bonded to the surface's F at 1.74 Å, with 7 Ga–F bonds of the slab opened; counted from the monomer, though its vapour can be largely dimers; the search also met a lower product of a reaction, at -4.74 eV in r²SCAN+rVV10; its class is unchecked against measurements", "r²SCAN+rVV10": -3.51, "rev-vdW-DF2": -2.96, "RPBE-D3": -2.94, "HSE06-D3": -3.67, "ωB97M-V": -3.4}, {"member": "GaMe3", "note": "1.0 per nm²; Ga bonded to the surface's F at 1.88 Å, with 7 Ga–F bonds of the slab opened; the search also met a lower product of a reaction, at -3.38 eV in r²SCAN+rVV10; its class is unchecked against measurements", "r²SCAN+rVV10": -2.32, "rev-vdW-DF2": -1.78, "RPBE-D3": -1.73, "HSE06-D3": -2.44, "ωB97M-V": -2.15}], "agreement": {"margin": 0.05, "all methods": {"on_each_member's_sign": {"agree": 2, "disagree": 0}, "on_each_pair's_order": {"agree": 1, "disagree": 0}}, "rev-vdW-DF2 against r²SCAN+rVV10": {"on_each_member's_sign": {"agree": 2, "disagree": 0}, "on_each_pair's_order": {"agree": 1, "disagree": 0}, "mean_difference": 0.545, "mean_absolute_difference_as_percent_of_the_mean_size": 18.7, "mean_absolute_difference_in_changes_between_members_as_percent_of_their_mean_size": 0.8}, "RPBE-D3 against r²SCAN+rVV10": {"on_each_member's_sign": {"agree": 2, "disagree": 0}, "on_each_pair's_order": {"agree": 1, "disagree": 0}, "mean_difference": 0.58, "mean_absolute_difference_as_percent_of_the_mean_size": 19.9, "mean_absolute_difference_in_changes_between_members_as_percent_of_their_mean_size": 1.7}, "HSE06-D3 against r²SCAN+rVV10": {"on_each_member's_sign": {"agree": 2, "disagree": 0}, "on_each_pair's_order": {"agree": 1, "disagree": 0}, "mean_difference": -0.14, "mean_absolute_difference_as_percent_of_the_mean_size": 4.8, "mean_absolute_difference_in_changes_between_members_as_percent_of_their_mean_size": 3.4}, "ωB97M-V against r²SCAN+rVV10": {"on_each_member's_sign": {"agree": 2, "disagree": 0}, "on_each_pair's_order": {"agree": 1, "disagree": 0}, "mean_difference": 0.14, "mean_absolute_difference_as_percent_of_the_mean_size": 4.8, "mean_absolute_difference_in_changes_between_members_as_percent_of_their_mean_size": 5.0}}}]}